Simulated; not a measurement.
{"formula": "AgAl5Se8", "space_group": "C2", "property": "orbital make-up of the electronic states", "method": {"name": "r²SCAN, with Löwdin's projections of the states", "program": "our DFT code", "known_error": "In our tests on 61 crystals, our DFT code and VASP agreed within 0.05 eV on a centre and 1 point on a share nine times in ten, but another choice of orbitals often changes a share by 10 to 60% of itself, and typically moves a centre by 0.1 eV, or by 0.3 for an early metal's d and 0.7 for a metal's p."}, "notes": ["Our DFT code projects the states on free atoms' orbitals, made orthogonal by Löwdin's method, and our own script averages over energy, so counts and shares are approximate.", "A shell's centre is the mean energy of the middle 80% of its filled states, over all its element's atoms, and its marks are the means around their 10% and 90% points. Its count includes its share of the bonds, so a formally empty shell has one too.", "Energies are from the valence-band top, and states are counted down to −12 eV, or −17 for Al 3p and Se 4p. A shell may have gaps between its marks, so its centre is a mean and needn't be a level. Weight in a distant band can pull a mark far out, and the centre too.", "The shares of the highest filled and the lowest empty state are means over any states that are degenerate with them. Those within 0.3 eV can differ, since a flatter band nearby can outweigh that state.", "These states are calculated without spin–orbit coupling, which would split Se 4p.", "The remaining notes are on the crystal's structure and ground state.", "r²SCAN puts Cu's and Ag's filled d levels too high, so such a compound's gap is typically 0.6 to 1.1 eV too narrow, and can close."], "caution": "Some of these results are doubtful; see the notes after them.", "values": {"filled_shells": {"Ag 4d": {"electrons_per_atom": 9.8, "centre_eV": -2.83, "lower_mark_eV": -3.9, "upper_mark_eV": -0.8}, "Al 3p": {"electrons_per_atom": 1.6, "centre_eV": null, "lower_mark_eV": null, "upper_mark_eV": -1.9}, "Se 4p": {"electrons_per_atom": 4.6, "centre_eV": -2.82, "lower_mark_eV": -5.4, "upper_mark_eV": -0.8}}, "shares_within_0.3_eV_of_the_valence_band_top_percent": {"Se 4p": 75, "Ag 4d": 19, "Al 3p": 3, "the rest": 4}, "shares_within_0.3_eV_of_the_conduction_band_bottom_percent": {"Al 3p": 23, "Se 4p": 14, "the rest": 63}, "shares_of_the_highest_filled_state_percent": {"Se 4p": 75, "Ag 4d": 19, "Al 3p": 2, "the rest": 5}, "shares_of_the_lowest_empty_state_percent": {"Al 3p": 16, "Se 4p": 13, "the rest": 71}}, "structure": {"cell": {"a": 7.947, "b": 10.951, "c": 7.997, "beta": 90.53}, "sites": [["Ag", "2a", 0, 0, 0], ["Al", "2a", 0, 0.4781, 0], ["Al", "2b", 0, 0.01, 0.5], ["Al", "2b", 0, 0.492, 0.5], ["Al", "4c", 0.2365, 0.2435, 0.2487], ["Se", "4c", 0.0048, 0.6182, 0.7517], ["Se", "4c", 0.018, 0.1365, 0.7348], ["Se", "4c", 0.241, 0.3534, 0.9953], ["Se", "4c", 0.2431, 0.8702, 0.4977]], "relaxed_in": "r²SCAN", "starting_structure": "a guess, made by putting other elements into another crystal's structure, and relaxing or resizing it with learned potentials"}, "ground_state": {"method": "r²SCAN", "program": "our DFT code", "energy_above_hull_meV_per_atom": 9, "magnetic_order": "none"}, "notes_on_the_results": {"notes": ["Part of Al 3p lies far down, among the s bands, which pull its lower mark down to −13.3 eV, and can pull its centre too, which comes out at −5.99 eV, so neither is given as a value.", "The rest of the states lies in shells that aren't named, such as most elements' outer s, or in no orbital, as between the atoms. At the conduction-band bottom it is so large that the named shells are a poor description. Most metals' empty p shells aren't projected on, so their neighbours' counts and shares take in part of that weight."]}, "run_times": {"this_property": ["Our DFT code, r²SCAN single point with density of states (14 atoms, 4×4×4 k-mesh, 567-point k-mesh for the density of states): 58 s on 16 vCPUs (AMD EPYC)."]}}